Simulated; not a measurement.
{"reaction": "Co(acac)3 + CH3 → Co(CH3C(O)CHC(CH2)O)(acac)2 + CH4", "what": "Abstraction in the gas: CH3 takes H from C.", "abbreviations": {"acac": "acetylacetonate, C5H7O2"}, "about": "One reaction of two uncharged molecules in the gas. The first is a precursor for atomic layer or chemical vapour deposition, a fragment of one or the product of its earlier exchanges, and the other a co-reactant, etchant, by-product or radical that it may meet. Such reactions run where doses overlap, and are only analogues of those on a surface. The reaction was listed by rule, so the same pair may react faster in another way, and its molecules may never have been made. Each is taken as a monomer, though some, such as BH3 and many of Al's, dimerise. Formulas show which atoms are joined, and no multiple bonds.", "method": {"program": "PySCF 2.15.1, in Gaussian basis sets with density fitting. Elements beyond Kr have scalar-relativistic core potentials, and lighter ones no relativity.", "search": "The learned potential OrbMol-v2 searched each molecule's shapes, conformers and spins. It sought the path from random guesses with the bonds half made, and by drawing the free molecules together, and followed each saddle down on both sides. Isomers of one complex are taken to interconvert freely.", "structures": "The lowest few forms of each molecule and the lowest path's saddles were relaxed in ωB97X-D3(BJ), in def2-TZVP with def2-SVP on C and H. So were that path's intermediates, and the reactants' complex and the deepest one where the potential binds them by over 34 kJ/mol, in one whole spin. That functional also gave the harmonic vibrations (by finite differences), the dipoles, the Mayer bond orders and the Hirshfeld charges, whose free atoms are spherical, spin-restricted Hartree–Fock ones.", "energies": "Single points on those structures in def2-TZVPD, with no counterpoise correction. ωB97M-V is the main method, and each molecule has the spin that is lowest in it. Open shells are unrestricted, and so is a singlet saddle, pair's complex or molecule with a partly filled d shell, where ωB97X-D3(BJ) finds that lower. Those states were tested for stability only in that functional, from which the others start. The d⁰ molecules of Cr, Ru and Os were tested too, unless a doubt says otherwise, but are taken as open shells only where all four functionals prefer that by 8 kJ/mol or more, since exact exchange favours it. Other singlet molecules are restricted and untested. r²SCAN has no exact exchange, and usually puts barriers too low. Spin–orbit coupling is left out, but for the levels of free O, OH and halogen atoms, which are from separate first-order PBE0 runs in our DFT code.", "thermal_terms": "Ideal gases at 1 bar, of rigid rotors with unscaled harmonic vibrations, each in one conformer. The entropy of modes under about 100 cm⁻¹ is damped by Grimme's formula. All the methods share these terms.", "rates": "Transition-state theory from the free reactants over each saddle, with Eckart's tunnelling. That is in series with their meeting, as hard spheres 5 Å across, and with the products' parting, by detailed balance with such a meeting (or for a single product, with its falling apart at kT/h). They're forward rates, in the limit of high pressure, with any complex in a steady state. An error of 10 kJ/mol changes one eightfold at 300 °C. The shared entropies' error can be tenfold too, and isn't in the spread."}, "known_errors": ["Against measurements on small molecules, ωB97M-V missed three of our five marks. Its reaction enthalpies are off by 7 kJ/mol on average (8%) in 27 cases with no transition metal, which passed, and by 20 (24%) in 14 with one, which missed. Its 16 rates of abstraction are off threefold on average, which passed. Its 12 other rates are off twentyfold, and their changes between like cases by 106%, which missed. The worst are its only two of transition metals: Ti(NMe2)4 with NH3 is ten million times too slow, for no known reason, and Fe(CO)4 with H2, which changes spin, 20,000 times too fast. Its 20 activation energies are off by 7 kJ/mol (42%), which missed. In that order CCSD(T), which lacks that Ti case, is off by 6%, 16%, elevenfold, eightfold and 21%. Four more cases have no calculated rate. Nearly all the rates are of silanes and germanes, and none is of Mo, W, Ru, Rh or Ir, nor of an exchange between centres, a silylation, an addition to an oxo or a transfer of O.", "In 47 random cases with a rate, most of them small, a separate search from other random starts gave one over ten times higher in 1 (2%), by 300,000 times, and over ten times lower in 2.", "DFT refines only the potential's lowest saddle for a stage, unless that fails. "], "molecules": {"Co(acac)3": {"spin": "singlet", "reacting_bonds": ["C–H 1.10 Å, order 0.95"], "charges_e": ["Co +0.32", "C -0.11"], "dipole_D": 0.02, "symmetry_number": 6}, "CH3": {"spin": "doublet", "dipole_D": 0.0, "symmetry_number": 6}, "Co(CH3C(O)CHC(CH2)O)(acac)2": {"spin": "doublet", "charges_e": ["Co +0.32"], "dipole_D": 0.39, "symmetry_number": 1}, "CH4": {"spin": "singlet", "reacting_bonds": ["C–H 1.10 Å, order 1.00"], "dipole_D": 0.0, "symmetry_number": 12}}, "reaction_enthalpy_at_298_K_kJ_mol": {"ωB97M-V": -40.9, "PW6B95-D3(BJ)": -48.6, "PBE0-D3(BJ)": -44.2, "r²SCAN-D4": -46.5, "range": "7.7 kJ/mol, 17% of their mean size", "signs": "agree"}, "of_which_zero_point_kJ_mol": 4.8, "reaction_entropy_at_298_K_J_mol_K": 3.0, "ωB97M-V_reaction_free_energy_at_1_bar_kJ_mol": {"100 °C": -42.2, "200 °C": -42.7, "300 °C": -43.2, "400 °C": -43.6}, "paths": [{"whole_spin": "doublet", "tries": 224, "path": "The lowest found. A lower one may exist.", "stages": [{"saddle_between": "the reactants' complex and the products' complex, by descents on the potential, whose saddle is like this one", "imaginary_mode_cm-1": "1704i", "enthalpy_over_the_free_reactants_at_298_K_kJ_mol": {"ωB97M-V": 37.2, "PW6B95-D3(BJ)": 26.4, "PBE0-D3(BJ)": 21.3, "r²SCAN-D4": 20.1, "range": "17.1 kJ/mol, 65% of their mean size", "signs": "agree"}, "of_which_zero_point_kJ_mol": -1.8, "entropy_at_298_K_J_mol_K": -135.1, "parting": ["C–H 1.30 Å, order 0.56"], "forming": ["C–H 1.40 Å, order 0.49"], "charge_on_the_first_reactants_atoms_e": -0.01, "spin_on_them": 0.47, "structure_Å": "Co 0.00 0.00 0.00; C -2.23 -3.37 -0.98; H -2.59 -3.04 -1.97; H -3.04 -3.20 -0.26; H -1.99 -4.44 -1.02; C -1.04 -2.53 -0.58; O -1.26 -1.28 -0.56; C 0.19 -3.15 -0.28; H 0.24 -4.24 -0.35; C 1.36 -2.45 0.04; C 2.65 -3.20 0.27; H 3.37 -2.90 -0.50; H 2.51 -4.29 0.23; H 3.06 -2.91 1.24; O 1.45 -1.19 0.16; C -2.87 2.91 -0.74; H -3.11 3.53 -1.62; H -3.76 2.33 -0.45; H -2.62 3.57 0.11; C -1.72 1.97 -0.99; O -1.40 1.26 0.01; C -1.12 1.93 -2.26; H -1.50 2.60 -3.03; C -0.05 1.07 -2.58; C 0.53 1.10 -3.98; H 0.02 1.82 -4.63; H 1.60 1.37 -3.91; H 0.47 0.09 -4.41; O 0.50 0.24 -1.80; C -0.25 -0.64 4.07; H -1.32 -0.90 4.12; H 0.13 -0.16 4.98; H 0.32 -1.80 4.00; C 0.13 0.00 2.79; O -0.48 -0.44 1.77; C 1.15 0.98 2.78; H 1.59 1.27 3.73; C 1.60 1.62 1.62; C 2.64 2.71 1.72; H 2.95 2.90 2.75; H 2.23 3.64 1.29; H 3.51 2.43 1.11; O 1.19 1.39 0.44; C 0.92 -3.04 3.76; H 0.58 -3.68 4.58; H 1.99 -2.81 3.78; H 0.52 -3.30 2.77"}], "lowest_complexes_found": [{"what": "the reactants' complex", "enthalpy_over_the_free_reactants_at_298_K_kJ_mol": {"ωB97M-V": -8.6, "PW6B95-D3(BJ)": -8.2, "PBE0-D3(BJ)": -8.9, "r²SCAN-D4": -7.3, "range": "1.6 kJ/mol, 19% of their mean size", "signs": "agree"}, "entropy_at_298_K_J_mol_K": -94.8, "parting": ["C–H 1.10 Å, order 0.95"], "forming": ["C–H 2.96 Å, order 0.00"], "charge_on_the_first_reactants_atoms_e": 0.01, "spin_on_them": 0.03}]}], "rates": {"°C": [100, 200, 300, 400], "log10_rate_constant_cm3_per_molecule_and_s": {"ωB97M-V": [-17.8, -16.9, -16.3, -15.8], "PW6B95-D3(BJ)": [-16.4, -15.8, -15.3, -14.9], "PBE0-D3(BJ)": [-15.7, -15.2, -14.9, -14.6], "r²SCAN-D4": [-15.6, -15.1, -14.8, -14.5], "range": [2.2, 1.8, 1.5, 1.3]}, "ωB97M-V_log10_chance_per_collision": [-8.6, -7.8, -7.1, -6.7], "ωB97M-V_limited_at_300_°C_by": "a saddle", "ωB97M-V_tunnelling_factor_at_the_highest_saddle": [8.3, 3.5, 2.3, 1.8]}, "run_times": ["search over shapes, conformers and spins, with the learned potential OrbMol-v2, 2 runs (42 to 43 atoms): 276 to 404 s each on 16 vCPUs (AMD EPYC).", "ωB97X-D3(BJ) relaxations and vibrations, and single points in four functionals, in PySCF, 2 runs (42 to 43 atoms): 32,077 to 42,685 s each on 32 vCPUs (Intel Xeon).", "search over shapes, conformers and spins, with the learned potential OrbMol-v2, 2 runs (4 to 5 atoms): 9 to 13 s each on 4 vCPUs (AMD EPYC, Intel Xeon).", "ωB97X-D3(BJ) relaxations and vibrations, and single points in four functionals, in PySCF, 2 runs (4 to 5 atoms): 15 to 17 s each on 4 vCPUs (AMD EPYC).", "search for a reaction's path, with the learned potential OrbMol-v2 (47 atoms): 2,644 s on 16 vCPUs (AMD EPYC).", "ωB97X-D3(BJ) saddle search and vibrations, and single points in four functionals, in PySCF (47 atoms): 44,845 s on 32 vCPUs (AMD EPYC).", "ωB97X-D3(BJ) relaxation of a complex, its vibrations, and single points in four functionals, in PySCF (47 atoms): 35,379 s on 32 vCPUs (AMD EPYC).", "search for a reaction's path, with the learned potential OrbMol-v2 (47 atoms): 2,632 s on 32 vCPUs (AMD EPYC)."]}